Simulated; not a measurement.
{"material": "P-43m Cu₃NbSe₄(110) on I-42d CdSiAs₂(110)", "family": "junctions of semiconductors and insulators", "design": {"substrate": "CdSiAs2", "film": "Cu3NbSe4", "fit": 1}, "method": "One abrupt interface between two stoichiometric slabs in vacuum, at 0 K, with the film strained to the substrate. Indices are on the axes of each space group's standard setting. Each crystal was relaxed beforehand in r²SCAN+rVV10 in VASP. The learned potential PET-MAD ranked its faces and endings, and with D3 chose the arrangement, and but for magnetic metals and some other magnets set the film's thinning and inner displacements and each slab's far face, which DFT holds as they are. r²SCAN+rVV10 in our DFT code (PAW, 480 eV, dipole correction) relaxed up to 6 Å on each side of the interface, and the same atoms of each slab alone, for up to three pairs of endings. The values are those of the pair with the highest work of separation less the cost of its two cuts, which is the potential's less what the bare slabs gain in DFT. That pair's bare film is then compared, by its shape, with a table, made once beforehand, of the substrates that this library's calculations relaxed for the same cut of its face. Here the most like of them lies clearly above the lowest in a cell that tiles this one, of those with no more paired anions. So the film is also started from that lowest slab, strained to fit, and relaxed and run in the same way as the search's. It ends 0.09 J/m² lower, so the work of separation, the film's bare levels and the dipole are that film's. The field that carries the film's band edges to the interface in the joined cell is still fitted with the search's own film. Band edges are those of the unstrained bulk crystals in HSE06, plus any spin–orbit shift, lined up by the atoms' potentials in each slab's middle, and followed to the interface along any field there. The spin–orbit shifts of CdSiAs₂ and Cu₃NbSe₄ are from r²SCAN in VASP.", "check_against_measurements": {"summary": "The valence offsets were compared with published measurements on 103 pairs, whatever face was measured, and the conduction offsets on 40, many of them derived from measured gaps. They were 0.91 and 0.93 eV off (root mean square). Half of the valence offsets were within 0.38 eV, but 19 missed by over 1 eV, and the worst by 3.9 eV. Sorted afterwards, those with a face that is said to be made neutral by a partly filled plane, or with a warning of a field, did no better than predicting no change, and those with a gap of over 6 eV were about 1.2 eV off. The work and the dipole are unchecked. About a fifth of the library was added after this comparison: most of its magnets, ordered alloys and semimetals, every crystal of over 24 atoms, and those with Pr, Nd or a noble gas.", "properties": {"valence offset": {"bar": "missed, with a mean error in a change of 0.92 eV, against a bar of 0.35 and 1.76 for predicting no change", "least_change_taken_as_resolved": "0.95 eV"}, "conduction offset": {"bar": "missed, with a mean error in a change of 0.70 eV, against a bar of 0.35 and 1.42 for predicting no change", "least_change_taken_as_resolved": "0.95 eV"}}}, "known_limit": "Our DFT code often warns that a k-mesh, which is shifted off Γ, lacks the crystal's symmetry. For 107 bulk crystals with that warning, the HSE06 gaps were within 0.1 eV of VASP's. Its effect on the slabs is untested.", "warnings": ["Nothing tests how far the two crystals would react in time, or whether this interface could be grown. Other faces, endings or oxygen contents can give very different values."], "caution": "Some of these results are doubtful; see the notes after them.", "substrate": {"formula": "CdSiAs2", "space_group": "I-42d", "lattice_lengths_A": [5.9, 5.9, 10.918], "face": "(110)", "cells_in_the_ending": 1, "outer_planes_before_relaxing": "CdSiAs, As at 0.3 Å, CdSiAs at 2.2 Å, As at 2.4 Å", "on_the_relaxed_bare_face": "each element's outermost atom lies at a depth of 0.0 Å for As, 0.9 Å for Cd and 1.0 Å for Si", "hse06_gap_eV": 1.45, "r2scan_rvv10_gap_without_spin_orbit_coupling_eV": 1.13, "spin_orbit_coupling_included": true, "bare_ionisation_energy_eV": 5.32, "bare_electron_affinity_eV": 3.87}, "film": {"formula": "Cu3NbSe4", "space_group": "P-43m", "lattice_lengths_A": [5.622, 5.622, 5.622], "face": "(110)", "cells_in_the_ending": 1, "outer_planes_before_relaxing": "CuSe, CuNbSe₂ at 2.0 Å (the cut goes through a plane of Cu₂Se₂, and leaves it partly filled, with CuSe)", "on_the_relaxed_bare_face": "each element's outermost atom lies at a depth of 0.0 Å for Se, 1.9 Å for Nb and 2.0 Å for Cu", "note": "The lattice lengths are the unstrained crystal's, and the bare levels the strained film's.", "hse06_gap_eV": 2.15, "r2scan_rvv10_gap_without_spin_orbit_coupling_eV": 1.51, "spin_orbit_coupling_included": true, "bare_ionisation_energy_eV": 7.02, "bare_electron_affinity_eV": 4.87}, "fit": "2 cells of Cu₃NbSe₄(110) on 2 of CdSiAs₂(110), with [1-10] along [1-10], in 91.1 Å² and 184 atoms; the film is strained by +4.9% and −2.9% in the plane and −1.0% along its normal", "values": {"valence_offset_eV": -0.24, "conduction_offset_eV": 0.46, "work_of_separation_J_per_m2": 0.64, "shortest_distance_across_A": 2.28, "interface_dipole_eV": 1.46, "alignment": "straddling (type I), with the lower conduction edge in CdSiAs₂ and the higher valence edge in CdSiAs₂"}, "standard_errors": {}, "definitions": {"valence_offset_eV": "The film's valence edge less the substrate's.", "conduction_offset_eV": "The film's conduction edge less the substrate's.", "work_of_separation_J_per_m2": "The energy to part the interface into two relaxed slabs, with the film still strained.", "shortest_distance_across_A": "The shortest distance between an atom of the substrate and one of the film.", "interface_dipole_eV": "How far joining raises the film's levels against the substrate's, from where a common vacuum level puts them."}, "search": ["the learned potential PET-MAD, with D3's dispersion, relaxed 32 placings, and has a work of separation of 0.73 J/m² for this one, against its own bare slabs", "CdSiAs₂ ends, before relaxing and in one cell of its face, in CdSiAs, As at 0.3 Å, CdSiAs at 2.2 Å, As at 2.4 Å", "Cu₃NbSe₄ ends, before relaxing and in one cell of its face, in CuSe, CuNbSe₂ at 2.0 Å (the cut goes through a plane of Cu₂Se₂, and leaves it partly filled, with CuSe)"], "other_endings": [], "bonding": "shortest distance across 2.28 Å (Cu–As, the film's atom first); contacts within 1.17 times their covalent radii and 0.7 Å of both atoms' shortest: Cu–As 2.2 per nm² at 2.28–2.33 Å, Se–Si 1.1 per nm² at 2.52 Å, Se–Cd 1.1 per nm² at 2.79 Å", "structure": {"cell_A": [[5.066, 6.629, 0.0], [-8.675, 6.629, 0.0], [0.0, 0.0, 60.48]], "symbols": "As Cd Si As As Cd Si As As Cd Si As As Cd Si As As Cd Si As As Cd Si As As Cd Si As As Cd Si As As Cd Si As As Cd Si As As Cd Si As As Cd Si As As Cd Si As As Cd Si As As Cd Si As As Cd Si As As Cd Si As As Cd Si As As Cd Si As As Cd Si As As Cd Si As As Cd Si As Se Cu Cu Nb Se Se Se Cu Cu Se Cu Nb Se Se Se Cu Cu Se Cu Nb Se Se Se Cu Cu Se Cu Nb Se Se Se Cu Cu Se Cu Nb Se Se Se Cu Cu Se Cu Nb Se Se Cu Se Se Cu Cu Nb Se Se Se Cu Cu Se Cu Nb Se Se Se Cu Cu Se Cu Nb Se Se Se Cu Cu Se Cu Nb Se Se Se Cu Cu Se Cu Nb Se Se Se Cu Cu Se Cu Nb Se Se Cu Se", "substrate_atoms": 88, "positions_from_the_learned_potential_A": [[2.68, 6.02, 6.74], [2.22, 3.59, 7.64], [4.56, 6.77, 7.69], [-0.19, 2.44, 7.24], [-0.79, 5.72, 9.12], [1.73, 6.61, 9.21], [-2.74, 9.98, 9.28], [-4.97, 9.23, 9.54], [0.25, 2.64, 11.23], [-8.66, 6.65, 11.42], [2.5, 3.31, 11.43], [2.62, 5.67, 11.56], [-5.16, 8.98, 13.32], [-0.9, 3.31, 13.49], [-5.24, 6.63, 13.49], [-0.62, 5.93, 13.66], [2.82, 5.93, 15.41], [2.53, 3.31, 15.58], [-8.68, 6.63, 15.58], [0.08, 2.35, 15.75], [-0.82, 5.67, 17.5], [-5.24, 6.63, 17.66], [-0.9, 3.31, 17.66], [-4.96, 9.25, 17.83], [0.28, 2.62, 19.58], [5.07, 6.63, 19.75], [2.53, 3.31, 19.75], [2.61, 5.67, 19.92], [-5.16, 8.98, 21.67], [-0.9, 3.31, 21.84], [-5.24, 6.63, 21.84], [-0.62, 5.93, 22.0], [2.84, 5.92, 23.75], [-6.11, 9.92, 23.93], [0.01, 0.02, 23.91], [0.08, 2.37, 24.08], [-0.76, 5.66, 25.73], [1.72, 6.54, 26.07], [-0.98, 3.31, 25.98], [-4.96, 9.22, 26.24], [0.15, 2.66, 27.94], [4.62, 6.62, 27.83], [2.25, 3.73, 27.65], [2.26, 5.74, 28.6], [-4.19, 6.02, 6.74], [-4.65, 3.59, 7.64], [-2.31, 6.77, 7.69], [-1.99, 9.07, 7.24], [-2.6, 12.35, 9.12], [-5.14, 6.61, 9.21], [-0.94, 3.35, 9.28], [-3.17, 2.6, 9.54], [-1.56, 9.27, 11.23], [-1.79, 6.65, 11.42], [0.7, 9.94, 11.43], [-4.25, 5.67, 11.56], [1.71, 8.98, 13.32], [-2.71, 9.94, 13.49], [1.63, 6.63, 13.49], [-7.49, 5.93, 13.66], [-4.05, 5.93, 15.41], [0.73, 9.94, 15.58], [-1.8, 6.63, 15.58], [-1.72, 8.98, 15.75], [-2.63, 12.3, 17.5], [1.63, 6.63, 17.66], [-2.71, 9.94, 17.66], [-3.15, 2.62, 17.83], [-1.52, 9.25, 19.58], [-1.8, 6.63, 19.75], [0.73, 9.94, 19.75], [-4.26, 5.67, 19.92], [1.71, 8.98, 21.67], [-2.71, 9.94, 21.84], [1.63, 6.63, 21.84], [-7.49, 5.93, 22.0], [-4.06, 5.93, 23.75], [0.7, 9.93, 23.92], [-1.82, 6.66, 23.89], [-1.76, 9.01, 24.11], [-2.63, 12.33, 25.84], [-5.23, 6.57, 26.05], [-2.69, 9.98, 26.08], [-3.2, 2.57, 26.17], [-1.6, 9.54, 28.16], [-1.79, 6.97, 27.73], [-4.39, 3.6, 27.94], [-4.08, 5.85, 28.27], [-0.9, 5.99, 53.74], [1.22, 6.78, 53.29], [2.35, 3.36, 51.7], [0.16, 4.97, 51.74], [2.54, 5.8, 51.65], [0.06, 2.57, 51.76], [1.61, 9.14, 49.81], [-1.11, 3.32, 49.78], [1.35, 6.68, 49.73], [-0.94, 5.79, 49.71], [4.87, 6.63, 47.8], [2.71, 8.29, 47.8], [-0.03, 2.45, 47.8], [2.56, 5.84, 47.8], [-0.92, 5.82, 45.88], [1.4, 6.67, 45.83], [-1.13, 3.35, 45.83], [1.62, 9.13, 45.78], [2.34, 3.32, 43.87], [0.18, 4.98, 43.86], [2.5, 5.76, 43.86], [0.03, 2.53, 43.87], [1.62, 9.13, 41.94], [-1.13, 3.35, 41.9], [1.4, 6.67, 41.89], [-0.92, 5.82, 41.84], [4.87, 6.63, 39.93], [2.71, 8.29, 39.92], [-0.03, 2.45, 39.92], [2.56, 5.84, 39.93], [-0.92, 5.82, 38.01], [1.4, 6.67, 37.96], [-1.13, 3.35, 37.96], [1.62, 9.13, 37.91], [2.34, 3.32, 35.99], [0.18, 4.98, 35.99], [2.5, 5.76, 35.99], [0.03, 2.53, 35.99], [1.57, 9.16, 34.05], [-1.18, 3.38, 34.03], [1.42, 6.71, 34.04], [-0.91, 5.84, 33.98], [-0.18, 0.15, 32.21], [2.66, 8.35, 32.04], [-0.09, 2.56, 32.0], [2.62, 5.95, 32.1], [-1.17, 2.85, 29.87], [1.52, 9.01, 29.92], [-5.23, 9.31, 53.74], [-3.12, 10.09, 53.29], [-1.99, 6.67, 51.7], [-4.18, 8.29, 51.74], [-1.8, 9.11, 51.65], [-4.28, 5.89, 51.76], [-2.73, 12.45, 49.81], [-5.45, 6.64, 49.78], [-2.99, 10.0, 49.73], [-5.27, 9.11, 49.71], [0.54, 9.95, 47.8], [-1.62, 11.61, 47.8], [-4.37, 5.76, 47.8], [-1.77, 9.16, 47.8], [-5.25, 9.13, 45.88], [-2.93, 9.98, 45.83], [-5.47, 6.67, 45.83], [-2.72, 12.45, 45.78], [-2.0, 6.63, 43.87], [-4.16, 8.29, 43.86], [-1.84, 9.08, 43.86], [-4.31, 5.84, 43.87], [-2.72, 12.45, 41.94], [-5.47, 6.67, 41.9], [-2.94, 9.98, 41.89], [-5.26, 9.13, 41.84], [0.54, 9.95, 39.93], [-1.62, 11.61, 39.92], [-4.37, 5.76, 39.92], [-1.77, 9.16, 39.93], [-5.25, 9.13, 38.01], [-2.93, 9.98, 37.96], [-5.47, 6.67, 37.96], [-2.72, 12.45, 37.91], [-2.0, 6.63, 35.99], [-4.16, 8.29, 35.99], [-1.84, 9.08, 35.99], [-4.31, 5.84, 35.99], [-2.76, 12.46, 34.17], [-5.52, 6.67, 34.08], [-2.96, 9.98, 34.04], [-5.28, 9.12, 33.97], [0.43, 9.89, 32.0], [-1.69, 11.61, 32.14], [-4.39, 5.67, 32.16], [-1.87, 9.21, 32.02], [-5.43, 6.11, 30.09], [-7.77, 6.01, 30.17]], "relaxed_positions_A": [[2.68, 6.02, 6.74], [2.22, 3.59, 7.64], [4.56, 6.77, 7.69], [-0.19, 2.44, 7.24], [-0.79, 5.72, 9.12], [1.73, 6.61, 9.21], [-2.74, 9.98, 9.28], [-4.97, 9.23, 9.54], [0.25, 2.64, 11.23], [-8.66, 6.65, 11.42], [2.5, 3.31, 11.43], [2.62, 5.67, 11.56], [-5.16, 8.98, 13.32], [-0.9, 3.31, 13.49], [-5.24, 6.63, 13.49], [-0.62, 5.93, 13.66], [2.82, 5.93, 15.41], [2.53, 3.31, 15.58], [-8.68, 6.63, 15.58], [0.08, 2.35, 15.75], [-0.82, 5.67, 17.5], [-5.24, 6.63, 17.66], [-0.9, 3.31, 17.66], [-4.96, 9.25, 17.83], [0.28, 2.62, 19.58], [5.07, 6.63, 19.75], [2.53, 3.31, 19.75], [2.61, 5.67, 19.92], [-5.16, 8.98, 21.67], [-0.9, 3.31, 21.84], [-5.24, 6.63, 21.84], [-0.62, 5.93, 22.0], [2.83, 5.92, 23.76], [-6.14, 9.92, 23.93], [0.0, 0.01, 23.91], [0.07, 2.36, 24.09], [-0.77, 5.65, 25.75], [1.72, 6.51, 26.08], [-0.99, 3.31, 25.99], [-4.96, 9.24, 26.24], [0.15, 2.68, 27.96], [4.6, 6.65, 27.84], [2.26, 3.76, 27.64], [2.25, 5.76, 28.63], [-4.19, 6.02, 6.74], [-4.65, 3.59, 7.64], [-2.31, 6.77, 7.69], [-1.99, 9.07, 7.24], [-2.6, 12.35, 9.12], [-5.14, 6.61, 9.21], [-0.94, 3.35, 9.28], [-3.17, 2.6, 9.54], [-1.56, 9.27, 11.23], [-1.79, 6.65, 11.42], [0.7, 9.94, 11.43], [-4.25, 5.67, 11.56], [1.71, 8.98, 13.32], [-2.71, 9.94, 13.49], [1.63, 6.63, 13.49], [-7.49, 5.93, 13.66], [-4.05, 5.93, 15.41], [0.73, 9.94, 15.58], [-1.8, 6.63, 15.58], [-1.72, 8.98, 15.75], [-2.63, 12.3, 17.5], [1.63, 6.63, 17.66], [-2.71, 9.94, 17.66], [-3.15, 2.62, 17.83], [-1.52, 9.25, 19.58], [-1.8, 6.63, 19.75], [0.73, 9.94, 19.75], [-4.26, 5.67, 19.92], [1.71, 8.98, 21.67], [-2.71, 9.94, 21.84], [1.63, 6.63, 21.84], [-7.49, 5.93, 22.0], [-4.07, 5.94, 23.77], [0.69, 9.94, 23.9], [-1.81, 6.65, 23.9], [-1.77, 9.0, 24.12], [-2.64, 12.34, 25.85], [-5.24, 6.58, 26.06], [-2.69, 9.98, 26.08], [-3.21, 2.54, 26.16], [-1.61, 9.55, 28.16], [-1.82, 6.97, 27.75], [-4.41, 3.59, 27.89], [-4.09, 5.84, 28.28], [-0.91, 5.99, 53.75], [1.21, 6.78, 53.3], [2.34, 3.36, 51.71], [0.14, 4.97, 51.75], [2.53, 5.8, 51.67], [0.04, 2.57, 51.77], [1.6, 9.14, 49.83], [-1.13, 3.32, 49.79], [1.34, 6.68, 49.75], [-0.95, 5.79, 49.72], [4.86, 6.63, 47.82], [2.7, 8.29, 47.81], [-0.04, 2.45, 47.81], [2.55, 5.84, 47.81], [-0.93, 5.82, 45.89], [1.39, 6.67, 45.84], [-1.14, 3.35, 45.84], [1.6, 9.13, 45.79], [2.33, 3.32, 43.88], [0.17, 4.98, 43.87], [2.49, 5.76, 43.87], [0.02, 2.53, 43.88], [1.6, 9.13, 41.96], [-1.14, 3.35, 41.91], [1.39, 6.67, 41.91], [-0.93, 5.82, 41.85], [4.86, 6.63, 39.94], [2.7, 8.29, 39.94], [-0.04, 2.45, 39.94], [2.55, 5.84, 39.94], [-0.93, 5.82, 38.02], [1.39, 6.67, 37.97], [-1.14, 3.35, 37.97], [1.6, 9.13, 37.92], [2.33, 3.32, 36.0], [0.17, 4.98, 36.0], [2.49, 5.76, 36.0], [0.02, 2.53, 36.0], [1.58, 9.14, 34.07], [-1.18, 3.37, 34.03], [1.42, 6.68, 34.04], [-0.92, 5.83, 33.98], [-0.18, 0.11, 32.19], [2.66, 8.32, 32.04], [-0.08, 2.52, 32.02], [2.61, 5.92, 32.09], [-1.11, 2.89, 29.9], [1.59, 9.12, 29.95], [-5.25, 9.31, 53.75], [-3.13, 10.09, 53.3], [-2.0, 6.67, 51.71], [-4.19, 8.29, 51.75], [-1.81, 9.11, 51.67], [-4.29, 5.89, 51.77], [-2.74, 12.45, 49.83], [-5.46, 6.64, 49.79], [-3.0, 10.0, 49.75], [-5.29, 9.11, 49.72], [0.52, 9.95, 47.82], [-1.64, 11.61, 47.81], [-4.38, 5.76, 47.81], [-1.79, 9.16, 47.81], [-5.27, 9.13, 45.89], [-2.95, 9.98, 45.84], [-5.48, 6.67, 45.84], [-2.73, 12.45, 45.79], [-2.01, 6.63, 43.88], [-4.17, 8.29, 43.87], [-1.85, 9.08, 43.87], [-4.32, 5.84, 43.88], [-2.73, 12.45, 41.96], [-5.48, 6.67, 41.91], [-2.95, 9.98, 41.91], [-5.27, 9.13, 41.85], [0.52, 9.95, 39.94], [-1.64, 11.61, 39.94], [-4.38, 5.76, 39.94], [-1.79, 9.16, 39.94], [-5.27, 9.13, 38.02], [-2.95, 9.98, 37.97], [-5.48, 6.67, 37.97], [-2.73, 12.45, 37.92], [-2.01, 6.63, 36.0], [-4.17, 8.29, 36.0], [-1.85, 9.08, 36.0], [-4.32, 5.84, 36.0], [-2.76, 12.46, 34.19], [-5.52, 6.67, 34.08], [-2.96, 9.97, 34.05], [-5.28, 9.13, 33.98], [0.46, 9.92, 32.05], [-1.69, 11.61, 32.15], [-4.38, 5.7, 32.15], [-1.83, 9.2, 32.06], [-5.44, 6.12, 30.09], [-7.77, 5.93, 30.16]], "largest_force_eV_per_A": 0.04}, "notes_on_the_results": {"warnings": ["Cu₃NbSe₄'s bare levels, and so the dipole, are those of its partly filled plane, and may be far from a real surface's. So may the line-up, where the crystals hardly bond.", "Alone, the slab of Cu₃NbSe₄ has rearranged, moving an atom of Cu by 3.9 Å. Its bare levels are that slab's, and the work is measured against it.", "The joined cell is the search's own, and wasn't started again from the lower bare film, so it may not be the lowest. A lower one would have a higher work, and could have another line-up and dipole.", "The comparison with measurements had each search's own bare slabs and joined cell, so it doesn't test a work that is found this way."]}, "run_times": ["structure search with the learned potential PET-MAD and D3 (184 atoms): 360 s on 16 vCPUs (AMD EPYC).", "r²SCAN+rVV10 potentials and edges of a bulk crystal in our DFT code, 2 runs (8 atoms): 6 to 9 s each on 16 vCPUs (AMD EPYC, Intel Xeon).", "HSE06 band edges of a bulk crystal in our DFT code, 2 runs (8 atoms): 12 to 23 s each on 16 vCPUs (AMD EPYC).", "r²SCAN+rVV10 relaxation of a slab in our DFT code, 3 runs (88 to 184 atoms): 162 to 717 s each on 16 vCPUs (Intel Xeon).", "r²SCAN+rVV10 single point of a slab in our DFT code, 3 runs (88 to 184 atoms): 214 to 512 s each on 16 vCPUs (Intel Xeon).", "r²SCAN+rVV10 relaxation of the film that starts from the table's slab in our DFT code (96 atoms): 328 s on 16 vCPUs (Intel Xeon).", "r²SCAN+rVV10 single point of the film that starts from the table's slab in our DFT code (96 atoms): 114 s on 16 vCPUs (Intel Xeon).", "HSE06 band edges of CdSiAs₂, at listed points and over the zone, in our DFT code (8 atoms): 15 s on 16 vCPUs (AMD EPYC).", "HSE06 band edges of Cu₃NbSe₄, at listed points and over the zone, in our DFT code (8 atoms): 19 s on 16 vCPUs (AMD EPYC)."]}